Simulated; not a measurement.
{"reaction": "Ni(CH2CHCH2)2 + HBr → Ni(CH2CHCH2)Br + CH3CHCH2", "what": "Protolysis in the gas: the Br of HBr takes the place of CH2CHCH2 on Ni, and that leaves with its H.", "abbreviations": {"CH2CHCH2": "allyl"}, "about": "One reaction of two uncharged molecules in the gas. The first is a precursor for atomic layer or chemical vapour deposition, a fragment of one or the product of its earlier exchanges, and the other a co-reactant, etchant, by-product or radical that it may meet. Such reactions run where doses overlap, and are only analogues of those on a surface. The reaction was listed by rule, so the same pair may react faster in another way, and its molecules may never have been made. Each is taken as a monomer, though some, such as BH3 and many of Al's, dimerise. Formulas show which atoms are joined, and no multiple bonds.", "method": {"program": "PySCF 2.15.1, in Gaussian basis sets with density fitting. Elements beyond Kr have scalar-relativistic core potentials, and lighter ones no relativity.", "search": "The learned potential OrbMol-v2 searched each molecule's shapes, conformers and spins. It sought the path from random guesses with the bonds half made, and by drawing the free molecules together, and followed each saddle down on both sides. Isomers of one complex are taken to interconvert freely.", "structures": "The lowest few forms of each molecule and the lowest path's saddles were relaxed in ωB97X-D3(BJ), in def2-TZVP with def2-SVP on C and H. So were that path's intermediates, and the reactants' complex and the deepest one where the potential binds them by over 34 kJ/mol, in one whole spin. That functional also gave the harmonic vibrations (by finite differences), the dipoles, the Mayer bond orders and the Hirshfeld charges, whose free atoms are spherical, spin-restricted Hartree–Fock ones.", "energies": "Single points on those structures in def2-TZVPD, with no counterpoise correction. ωB97M-V is the main method, and each molecule has the spin that is lowest in it. Open shells are unrestricted, and so is a singlet saddle, pair's complex or molecule with a partly filled d shell, where ωB97X-D3(BJ) finds that lower. Those states were tested for stability only in that functional, from which the others start. The d⁰ molecules of Cr, Ru and Os were tested too, unless a doubt says otherwise, but are taken as open shells only where all four functionals prefer that by 8 kJ/mol or more, since exact exchange favours it. Other singlet molecules are restricted and untested. r²SCAN has no exact exchange, and usually puts barriers too low. Spin–orbit coupling is left out, but for the levels of free O, OH and halogen atoms, which are from separate first-order PBE0 runs in our DFT code.", "CCSD(T)": "On restricted Hartree–Fock orbitals with a frozen core, in def2-TZVPP, plus MP2's change on going to def2-QZVPP. It isn't extrapolated to a complete basis. Transition metals' outer s and p shells, and the d shells of Ga to Br and In to I, are correlated in these valence bases with no counterpoise correction, which overbinds their saddles and complexes (by up to 26 kJ/mol, or 39%, in a few tests in MP2).", "thermal_terms": "Ideal gases at 1 bar, of rigid rotors with unscaled harmonic vibrations, each in one conformer. The entropy of modes under about 100 cm⁻¹ is damped by Grimme's formula. All the methods share these terms.", "rates": "Transition-state theory from the free reactants over each saddle, with Eckart's tunnelling. That is in series with their meeting, as hard spheres 5 Å across, and with the products' parting, by detailed balance with such a meeting (or for a single product, with its falling apart at kT/h). They're forward rates, in the limit of high pressure, with any complex in a steady state. An error of 10 kJ/mol changes one eightfold at 300 °C. The shared entropies' error can be tenfold too, and isn't in the spread."}, "known_errors": ["Against measurements on small molecules, ωB97M-V missed three of our five marks. Its reaction enthalpies are off by 7 kJ/mol on average (8%) in 27 cases with no transition metal, which passed, and by 20 (24%) in 14 with one, which missed. Its 16 rates of abstraction are off threefold on average, which passed. Its 12 other rates are off twentyfold, and their changes between like cases by 106%, which missed. The worst are its only two of transition metals: Ti(NMe2)4 with NH3 is ten million times too slow, for no known reason, and Fe(CO)4 with H2, which changes spin, 20,000 times too fast. Its 20 activation energies are off by 7 kJ/mol (42%), which missed. In that order CCSD(T), which lacks that Ti case, is off by 6%, 16%, elevenfold, eightfold and 21%. Four more cases have no calculated rate. Nearly all the rates are of silanes and germanes, and none is of Mo, W, Ru, Rh or Ir, nor of an exchange between centres, a silylation, an addition to an oxo or a transfer of O.", "In 47 random cases with a rate, most of them small, a separate search from other random starts gave one over ten times higher in 1 (2%), by 300,000 times, and over ten times lower in 2.", "DFT refines only the potential's lowest saddle for a stage, unless that fails. "], "molecules": {"Ni(CH2CHCH2)2": {"spin": "singlet", "reacting_bonds": ["Ni–C 1.97 Å, order 0.49; summed over that group's 3 donor atoms, 1.75"], "charges_e": ["Ni +0.10"], "dipole_D": 0.0, "symmetry_number": 2}, "HBr": {"spin": "singlet", "reacting_bonds": ["H–Br 1.42 Å, order 0.99"], "dipole_D": 0.95, "symmetry_number": 1}, "Ni(CH2CHCH2)Br": {"spin": "singlet", "other_spins_over_it_kJ_mol": {"triplet": {"ωB97M-V": 25.8, "PW6B95-D3(BJ)": 27.5, "PBE0-D3(BJ)": 22.7, "r²SCAN-D4": 54.8}}, "reacting_bonds": ["Ni–Br 2.21 Å, order 0.92"], "charges_e": ["Ni +0.14"], "dipole_D": 5.47, "symmetry_number": 1}, "CH3CHCH2": {"spin": "singlet", "reacting_bonds": ["H–C 1.10 Å, order 0.96"], "dipole_D": 0.39, "symmetry_number": 1}}, "reaction_enthalpy_at_298_K_kJ_mol": {"ωB97M-V": -39.6, "PW6B95-D3(BJ)": -41.0, "PBE0-D3(BJ)": -36.2, "r²SCAN-D4": -23.8, "CCSD(T)": -37.7, "range": "17.2 kJ/mol, 48% of their mean size", "signs": "agree"}, "of_which_zero_point_kJ_mol": 10.2, "reaction_entropy_at_298_K_J_mol_K": 59.5, "ωB97M-V_reaction_free_energy_at_1_bar_kJ_mol": {"100 °C": -61.6, "200 °C": -66.8, "300 °C": -71.8, "400 °C": -76.5}, "paths": [{"whole_spin": "singlet", "tries": 176, "path": "The lowest found. A lower one may exist.", "stages": [{"imaginary_mode_cm-1": "714i", "enthalpy_over_the_free_reactants_at_298_K_kJ_mol": {"ωB97M-V": 25.8, "PW6B95-D3(BJ)": 22.5, "PBE0-D3(BJ)": 10.5, "r²SCAN-D4": -6.0, "CCSD(T)": 12.6, "range": "31.8 kJ/mol, 205% of their mean size", "signs": "differ"}, "of_which_zero_point_kJ_mol": 2.0, "entropy_at_298_K_J_mol_K": -137.4, "parting": ["Ni–C 1.97 Å, order 0.48; summed over that group's 3 donor atoms, 1.66", "H–Br 1.66 Å, order 0.52"], "forming": ["Ni–Br 2.60 Å, order 0.40", "H–C 1.70 Å, order 0.20"], "other_bonds_between_the_two": ["Ni–H 1.68 Å, order 0.23"], "charge_on_the_first_reactants_atoms_e": 0.11, "structure_Å": "Ni 0.00 0.00 0.00; C -0.23 1.85 -0.92; H 0.23 1.65 -1.90; H -1.20 2.34 -0.94; C 0.55 1.88 0.24; H 0.14 2.31 1.16; C 1.74 1.06 0.30; H 2.44 1.15 -0.55; H 2.24 0.97 1.27; C -1.89 -0.65 0.08; H -2.73 0.04 0.00; H -1.86 -1.45 -0.67; C -1.25 -0.84 1.33; H -1.52 -0.19 2.17; C -0.04 -1.54 1.36; H 0.58 -1.52 2.27; H 0.12 -2.39 0.69; Br 1.19 -1.31 -1.90; H 1.53 -0.37 -0.58"}], "lowest_complexes_found": [{"what": "the products' complex", "enthalpy_over_the_free_reactants_at_298_K_kJ_mol": {"ωB97M-V": -129.8, "PW6B95-D3(BJ)": -125.2, "PBE0-D3(BJ)": -127.5, "r²SCAN-D4": -127.8, "range": "4.6 kJ/mol, 4% of their mean size", "signs": "agree"}, "entropy_at_298_K_J_mol_K": -121.3, "parting": ["Ni–C 2.11 Å, order 0.48; summed over that group's 3 donor atoms, 0.91", "H–Br 3.69 Å, order 0.00"], "forming": ["Ni–Br 2.31 Å, order 0.79", "H–C 1.10 Å, order 0.95"], "charge_on_the_first_reactants_atoms_e": 0.27}]}], "rates": {"°C": [100, 200, 300, 400], "log10_rate_constant_cm3_per_molecule_and_s": {"ωB97M-V": [-17.1, -16.2, -15.6, -15.2], "PW6B95-D3(BJ)": [-16.6, -15.9, -15.3, -14.9], "PBE0-D3(BJ)": [-14.9, -14.5, -14.2, -14.0], "r²SCAN-D4": [-12.8, -12.8, -12.8, -12.8], "CCSD(T)": [-15.2, -14.8, -14.4, -14.2], "range": [4.3, 3.4, 2.8, 2.4]}, "ωB97M-V_log10_chance_per_collision": [-7.6, -6.8, -6.2, -5.8], "ωB97M-V_limited_at_300_°C_by": "a saddle", "ωB97M-V_tunnelling_factor_at_the_highest_saddle": [1.4, 1.2, 1.2, 1.1]}, "doubts": ["Some of these results are doubtful; see the notes after them."], "notes_on_the_results": {"doubts": ["CCSD(T) is unsure for Ni(CH2CHCH2)2, whose T1 diagnostic is 0.046.", "CCSD(T) is unsure for Ni(CH2CHCH2)Br, whose T1 diagnostic is 0.057."]}, "run_times": ["search over shapes, conformers and spins, with the learned potential OrbMol-v2, 4 runs (2 to 17 atoms): 14 to 75 s each on 4 vCPUs (AMD EPYC, Intel Xeon).", "ωB97X-D3(BJ) relaxations and vibrations, and single points in four functionals, in PySCF, 2 runs (10 to 17 atoms): 743 to 1,577 s each on 8 vCPUs (AMD EPYC, Intel Xeon).", "ωB97X-D3(BJ) relaxations and vibrations, and single points in four functionals, in PySCF, 2 runs (2 to 9 atoms): 10 to 117 s each on 4 vCPUs (AMD EPYC).", "search for a reaction's path, with the learned potential OrbMol-v2, 2 runs (19 atoms): 450 to 880 s each on 16 vCPUs (AMD EPYC, Intel Xeon).", "ωB97X-D3(BJ) saddle search and vibrations, and single points in four functionals, in PySCF (19 atoms): 1,861 s on 8 vCPUs (AMD EPYC).", "ωB97X-D3(BJ) relaxation of a complex, its vibrations, and single points in four functionals, in PySCF (19 atoms): 2,100 s on 8 vCPUs (AMD EPYC).", "CCSD(T) in a triple-zeta basis, and MP2 in that and a quadruple-zeta one, in PySCF, 2 runs (17 to 19 atoms): 2,393 to 11,979 s each on 32 vCPUs (AMD EPYC).", "CCSD(T) in a triple-zeta basis, and MP2 in that and a quadruple-zeta one, in PySCF, 2 runs (2 to 9 atoms): 6 to 78 s each on 4 vCPUs (AMD EPYC, Intel Xeon).", "CCSD(T) in a triple-zeta basis, and MP2 in that and a quadruple-zeta one, in PySCF (10 atoms): 705 s on 16 vCPUs (AMD EPYC)."]}